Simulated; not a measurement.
{"formula": "RaGdCuO2(BO3)", "space_group": "P4bm", "property": "effective masses", "method": {"name": "r²SCAN without spin–orbit coupling or phonons, as the bare bands' conductivity masses, averaged over each edge's carriers at 300 K", "program": "The DFT code and BoltzTraP2 26.3.1", "known_error": "We have no test on magnets, whose masses depend strongly on the functional."}, "notes": ["A carrier's mass is the harmonic mean over directions.", "The distance to the next band is the least at one k-point, among the states within 0.1 eV of the edge.", "The masses are averaged over magnetic domains.", "The moments are held in their order, which a real crystal may have lost at 300 K. Another order, even of nearly the same energy, can halve or double a heavy mass.", "Values are capped at 50 mₑ. A heavier mass is only rough, and the interpolation's noise can make it far too light.", "The remaining notes are on the crystal's structure and ground state.", "Nearly all the compounds of Ra from which the hull is built are copies of like elements' compounds, so a missing competing phase is likelier than usual.", "r²SCAN can choose the wrong magnetic order, or give one to a crystal that really has none."], "caution": "Some of these results are doubtful; see the notes after them.", "values": {"electron_mass_mₑ": 1.0, "electron_masses_by_direction_mₑ": {"in the ab plane": 0.68, "along c": 44}, "electron_density_of_states_mass_mₑ": 1.8, "effective_density_of_conduction_states_at_300_K_per_cm3": 6.2e+19, "conduction_bottom_at": "M", "distance_to_the_next_conduction_band_of_its_spin_eV": 3.02, "hole_mass_mₑ": 0.56, "hole_masses_by_direction_mₑ": {"in the ab plane": 0.38, "along c": "over 50"}, "hole_density_of_states_mass_mₑ": 2.1, "effective_density_of_valence_states_at_300_K_per_cm3": 7.9e+19, "valence_top_at": "X", "distance_to_the_next_valence_band_of_its_spin_eV": 0.94}, "structure": {"cell": {"a": 5.502, "c": 7.621}, "sites": [["Ra", "2a", 0, 0, 0], ["Gd", "2a", 0, 0, 0.4941], ["Cu", "2b", 0.5, 0, 0.2883], ["B", "2b", 0.5, 0, 0.7462], ["O", "2b", 0.5, 0, 0.9278], ["O", "4c", 0.1557, 0.6557, 0.6588], ["O", "4c", 0.253, 0.753, 0.2988]], "relaxed_in": "r²SCAN", "starting_structure": "a guess, made by putting other elements into another crystal's structure, with its cell estimated from like compounds, by learned potentials and a fit to DFT's volumes"}, "ground_state": {"method": "r²SCAN", "program": "dft", "energy_above_hull_meV_per_atom": 0, "magnetic_order": "antiferromagnetic", "kind_of_order_is_decided_in_this_method": false}, "notes_on_the_results": {"notes": ["Holes, whose edge lies at X: 0.38 mₑ in the ab plane and 380 along c, with a harmonic mean of 0.56. Their density-of-states mass, with all bands and valleys, is 2.15 mₑ. At the edge's own wavevector, the next band of its spin lies 1.13 eV lower. Among the states within 0.1 eV of the edge, that vertical distance falls to about 0.94 eV.", "The gap of these bands, 0.53 eV, is well under HSE06's, 2.80, but HSE06 can overstate the gaps of such compounds, so either may be the nearer.", "The remaining notes are on the crystal's structure and ground state.", "The magnetic order is undecided, since the lowest states are too close to rank with confidence.", "Without a U, the gap in r²SCAN of a compound with moments on an open d shell can be several times too narrow."]}, "run_times": {"this_property": ["r²SCAN single point with band energies, 7 runs (18 atoms, 245 k-points, spin-polarised): from 1.8 min to 6.8 min (both of those: bands at 320 k-points) on 16 vCPUs, summing to 30 min.", "BoltzTraP2, band interpolation and Boltzmann transport (18 atoms, 4 bands, 733 irreducible k-points): 32 s on 4 vCPUs (AMD EPYC).", "Together these used 8.1 vCPU-hours."]}}